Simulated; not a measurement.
{"material": "amorphous Si₄₁Al₃₃Y₂₆ oxide", "family": "silicate, aluminate and oxynitride glasses", "design": {"Al": 33, "Mg": 0, "Sr": 0, "La": 0, "Y": 26, "Sc": 0, "Ta": 0, "Ti": 0, "nitrogen": 0}, "nominal_atomic_percent": {"Si": 15.16, "Al": 12.2, "Y": 9.61, "O": 63.03}, "method": "One small cell of this glass, which a learned potential quenched from the melt. r²SCAN in the DFT code relaxed the atoms without spin, in a cell whose volume the potential had set, and HSE06 was run on the result. A gap lies between a cell's highest filled and lowest empty levels at Γ, so tail and defect states count. The formation energy is from the elements' crystals and O₂ and N₂ molecules, with no correction. The quench is many orders of magnitude faster than any real melt's, and the glass has no hydrogen or pores, so a deposited film may be denser or lighter. This composition may crystallise or unmix when it is really melted.", "check_against_measurements": "None of these values has been checked against measurements.", "atoms_in_the_cell": {"Al": 10, "O": 51, "Si": 12, "Y": 8}, "shows_crystalline_order": false, "formation_energy_ev_per_atom": -3.233, "r2scan_gap_ev": 4.575, "hse06_gap_ev": 5.68, "relaxation": {"converged": true, "steps": 6, "energy_change_ev": -0.084, "largest_force_left_ev_per_angstrom": 0.037}, "structure_from_the_learned_potential": {"cubic_cell_side_angstrom": 10.247, "positions_angstrom": {"Al": [[7.565, 9.05, 2.033], [2.181, 3.958, 2.527], [10.182, 3.317, 6.564], [5.027, 8.282, 9.954], [8.626, 3.903, 1.839], [9.843, 5.691, 4.202], [2.701, 2.896, 7.539], [1.481, 8.616, 5.194], [8.02, 1.526, 8.319], [2.258, 6.223, 4.363]], "O": [[6.34, 6.91, 9.89], [5.488, 0.746, 3.164], [0.908, 6.784, 5.322], [2.665, 1.934, 6.058], [1.246, 5.052, 3.492], [3.88, 4.566, 2.644], [7.613, 0.111, 7.237], [8.708, 4.4, 3.504], [7.237, 1.98, 4.764], [1.903, 3.822, 0.805], [6.364, 5.391, 7.757], [3.205, 8.627, 9.233], [9.159, 0.944, 9.458], [10.173, 9.055, 6.064], [9.619, 4.82, 5.887], [5.05, 1.961, 0.825], [2.693, 8.384, 6.692], [4.107, 3.887, 7.502], [8.296, 0.359, 1.704], [9.275, 5.342, 1.043], [1.129, 3.654, 7.823], [5.151, 0.631, 5.829], [9.576, 2.576, 1.245], [2.2, 2.367, 3.304], [6.921, 3.846, 1.257], [1.769, 0.023, 4.541], [5.937, 9.528, 0.939], [2.944, 1.579, 8.693], [8.719, 2.5, 7.038], [2.479, 7.852, 3.739], [0.817, 7.072, 0.69], [5.961, 5.201, 4.004], [9.816, 7.039, 3.039], [8.086, 9.272, 3.922], [8.821, 5.801, 8.721], [4.203, 7.413, 1.081], [0.713, 0.287, 1.011], [3.514, 0.085, 1.468], [0.301, 2.155, 5.207], [8.231, 6.678, 5.071], [7.687, 7.786, 7.829], [6.747, 2.422, 9.111], [5.482, 9.101, 8.266], [3.99, 6.407, 8.292], [1.353, 6.711, 8.27], [4.878, 2.956, 4.604], [3.514, 5.287, 5.105], [6.608, 7.648, 2.993], [8.471, 7.929, 0.999], [6.402, 8.414, 5.728], [5.089, 4.401, 9.868]], "Si": [[1.792, 1.624, 4.701], [6.73, 8.992, 7.231], [7.339, 7.902, 4.452], [5.066, 0.506, 1.629], [2.755, 7.493, 8.111], [9.619, 6.919, 1.464], [4.839, 5.013, 8.332], [5.679, 1.513, 4.609], [9.463, 0.979, 0.805], [7.325, 6.413, 8.689], [4.528, 4.471, 4.174], [6.018, 3.094, 0.11]], "Y": [[2.326, 8.446, 1.605], [9.744, 7.039, 6.936], [3.724, 0.064, 7.281], [2.297, 1.663, 0.513], [8.927, 0.517, 5.355], [5.641, 5.978, 1.777], [7.49, 4.209, 5.288], [0.619, 5.113, 9.684]]}}, "structure_relaxed_by_dft": {"cubic_cell_side_angstrom": 10.247, "positions_angstrom": {"Al": [[7.594, 9.09, 2.031], [2.184, 3.965, 2.525], [10.186, 3.319, 6.575], [5.023, 8.287, 9.96], [8.622, 3.91, 1.823], [9.845, 5.706, 4.21], [2.715, 2.866, 7.51], [1.454, 8.608, 5.196], [8.025, 1.532, 8.311], [2.26, 6.207, 4.398]], "O": [[6.333, 6.912, 9.906], [5.495, 0.735, 3.157], [0.904, 6.787, 5.343], [2.662, 1.864, 6.045], [1.248, 5.053, 3.502], [3.88, 4.589, 2.662], [7.635, 0.11, 7.222], [8.72, 4.396, 3.497], [7.229, 1.964, 4.75], [1.906, 3.828, 0.8], [6.342, 5.397, 7.78], [3.245, 8.618, 9.203], [9.182, 0.954, 9.434], [10.159, 9.049, 6.096], [9.615, 4.816, 5.889], [5.052, 1.972, 0.835], [2.681, 8.377, 6.688], [4.143, 3.84, 7.486], [8.273, 0.423, 1.689], [9.271, 5.372, 1.058], [1.148, 3.63, 7.819], [5.152, 0.611, 5.813], [9.581, 2.616, 1.173], [2.194, 2.366, 3.298], [6.913, 3.871, 1.25], [1.649, 0.015, 4.487], [5.934, 9.539, 0.934], [2.956, 1.557, 8.675], [8.701, 2.519, 7.021], [2.48, 7.837, 3.761], [0.843, 7.055, 0.729], [5.963, 5.183, 4.016], [9.825, 7.058, 3.058], [8.128, 9.264, 3.899], [8.793, 5.769, 8.722], [4.191, 7.423, 1.09], [0.698, 0.313, 1.02], [3.507, 0.092, 1.46], [0.303, 2.178, 5.211], [8.236, 6.686, 5.075], [7.691, 7.784, 7.839], [6.762, 2.422, 9.132], [5.51, 9.114, 8.261], [3.933, 6.351, 8.295], [1.326, 6.738, 8.284], [4.856, 2.936, 4.606], [3.514, 5.261, 5.131], [6.622, 7.651, 2.981], [8.534, 7.998, 1.009], [6.44, 8.437, 5.721], [5.053, 4.382, 9.872]], "Si": [[1.774, 1.61, 4.684], [6.753, 8.994, 7.222], [7.356, 7.911, 4.437], [5.06, 0.511, 1.623], [2.744, 7.489, 8.105], [9.634, 6.94, 1.488], [4.826, 4.988, 8.329], [5.674, 1.506, 4.6], [9.457, 1.009, 0.783], [7.314, 6.415, 8.699], [4.531, 4.46, 4.182], [6.014, 3.102, 0.114]], "Y": [[2.314, 8.458, 1.66], [9.723, 7.034, 6.945], [3.739, 0.04, 7.283], [2.284, 1.662, 0.493], [8.964, 0.513, 5.346], [5.637, 5.982, 1.799], [7.511, 4.16, 5.274], [0.617, 5.118, 9.719]]}}, "run_times": ["a learned potential's quench at 7 K/ps in LAMMPS, 4 melts to a run, 4 runs (403 atoms): 3,489 to 4,360 s each on 4 vCPUs (AMD EPYC).", "a learned potential's quench of 6 small cells in LAMMPS (81 atoms): 202 s on 4 vCPUs (AMD EPYC).", "r²SCAN relaxation, 6 runs (79 to 81 atoms): 24 to 53 s each on 16 vCPUs (Intel Xeon).", "r²SCAN single point, 6 runs (79 to 81 atoms): 8 to 12 s each on 16 vCPUs (Intel Xeon).", "HSE06 single point, 6 runs (79 to 81 atoms): 19 to 32 s each on 16 vCPUs (Intel Xeon)."]}